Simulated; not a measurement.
{"series": "The 180° wall on (010), with the tetragonal pattern reversed and the polar layers in register, which is locally Pbca, moving so that the threefold oxygens pass through the cations' plane, into the next tetrahedron along c, with La in place of a cation paired with a vacancy of O, with a charge of +1, at (0, 0, 0) and (0.25, −0.25, −0.25) of the non-polar parent's cell, in a supercell of 168 sites", "what_changes": "the crystal", "about": "These values are gathered from the members' own records, and the series may have further members that aren't given here. A pair of members is compared in the methods that have both. The methods disagree on it if two put it in opposite orders, each by more than any stated margin, and it's otherwise too close to tell if one is within that margin. Signs are counted likewise. A percentage is null where the mean size is within the margin. Agreement between methods doesn't show that they're right.", "quantities": [{"quantity": "the barrier of the step through the defect, as the mean of its two directions, less the clean wall's, in eV", "methods_and_checks": ["Plane-wave PAW DFT at 0 K in the DFT code. The structures are r²SCAN+rVV10's, and the other methods are single points on those, scaled to their own lattices. These barriers are for a periodic cell, and none has been checked against a measurement. In AlN eight defects' effects on one changed by 100% of their mean size, on average, in a cell of twice the area."], "members": [{"member": "HfO₂", "note": "Deep in B the defect shifted 2 of the rows beside it by over a third of a reversal. In 1 of the 9 states, which are marked below, the vacancy's layer has mostly reversed by the other route, which amounts to a hop with the wall a step from where it's said to be. Their energies include that hop, so no binding, barrier or difference between the domains is given that would rest on them. In 3 of the 6 relaxed structures, which are marked below, a host atom lies over 1 Å from its place in the clean cell, so the defect has changed its form there. Any value that rests on them includes that change, which in so narrow a cell can take in a whole layer of oxygen. Such a layer can be half reversed, so the wall's stated distances are then only nominal, a lower form at one place may have been refused as another's, and one step's barrier isn't like for like with other defects'. Deep in A the search also found a form that is 0.53 eV lower in r²SCAN+rVV10. It isn't counted, since an atom had hopped or too much of the host had moved, so the form that is counted is only metastable. A changed form is counted elsewhere, and may be much like one that runs on into a hop in a domain. So no binding, highest climb or difference between the domains is given. Band 3 has more humps than its images resolve, so a lower form or path may have been missed. Band 3 passes a form that lies at least 120 meV below both its ends (11% of its height), which the values leave out. Band 3 has a well on its way. Between its images the highest climbs, upwards and downwards, are 1.00 and 1.08 eV in r²SCAN+rVV10, while the other values count only its top and its ends. Switching carries one part of the defect along, and a wall that leaves it behind wasn't calculated.", "r²SCAN+rVV10": 0.323, "r²SCAN": 0.326, "PBEsol": 0.299, "LDA": 0.295, "HSE06": 0.326}, {"member": "Hf₀.₅Zr₀.₅O₂ (ordered, in planes that alternate along c)", "note": "Deep in B the defect shifted 2 of the rows beside it by over a third of a reversal. In 2 of the 9 states, which are marked below, an atom has entered the vacancy's cage of counter-ions or gone over halfway to its site, or lies over 1.8 Å off the clean wall's path, or the vacancy's layer has mostly reversed by the other route, which amounts to a hop with the wall a step from where it's said to be. Their energies include that hop, so no binding, barrier or difference between the domains is given that would rest on them. In 3 of the 6 relaxed structures, which are marked below, a host atom lies over 1 Å from its place in the clean cell, so the defect has changed its form there. Any value that rests on them includes that change, which in so narrow a cell can take in a whole layer of oxygen. Such a layer can be half reversed, so the wall's stated distances are then only nominal, a lower form at one place may have been refused as another's, and one step's barrier isn't like for like with other defects'. Band 3 has more humps than its images resolve, so a lower form or path may have been missed. Band 3 passes a form that lies at least 44 meV below both its ends (5% of its height), which the values leave out. Band 3 has a well on its way. Between its images the highest climbs, upwards and downwards, are 0.97 and 0.94 eV in r²SCAN+rVV10, while the other values count only its top and its ends. Switching carries one part of the defect along, and a wall that leaves it behind wasn't calculated.", "r²SCAN+rVV10": 0.649, "r²SCAN": 0.623, "PBEsol": 0.614, "LDA": 0.692, "HSE06": 0.652}], "agreement": {"margin": 0.02, "all methods": {"on_each_member's_sign": {"agree": 2, "disagree": 0}, "on_each_pair's_order": {"agree": 1, "disagree": 0}}, "r²SCAN against r²SCAN+rVV10": {"on_each_member's_sign": {"agree": 2, "disagree": 0}, "on_each_pair's_order": {"agree": 1, "disagree": 0}, "mean_difference": -0.0115, "mean_absolute_difference_as_percent_of_the_mean_size": 3.0, "mean_absolute_difference_in_changes_between_members_as_percent_of_their_mean_size": 8.9}, "PBEsol against r²SCAN+rVV10": {"on_each_member's_sign": {"agree": 2, "disagree": 0}, "on_each_pair's_order": {"agree": 1, "disagree": 0}, "mean_difference": -0.0295, "mean_absolute_difference_as_percent_of_the_mean_size": 6.1, "mean_absolute_difference_in_changes_between_members_as_percent_of_their_mean_size": 3.4}, "LDA against r²SCAN+rVV10": {"on_each_member's_sign": {"agree": 2, "disagree": 0}, "on_each_pair's_order": {"agree": 1, "disagree": 0}, "mean_difference": 0.0075, "mean_absolute_difference_as_percent_of_the_mean_size": 7.3, "mean_absolute_difference_in_changes_between_members_as_percent_of_their_mean_size": 21.8}, "HSE06 against r²SCAN+rVV10": {"on_each_member's_sign": {"agree": 2, "disagree": 0}, "on_each_pair's_order": {"agree": 1, "disagree": 0}, "mean_difference": 0.003, "mean_absolute_difference_as_percent_of_the_mean_size": 0.6, "mean_absolute_difference_in_changes_between_members_as_percent_of_their_mean_size": 0.0}}}]}